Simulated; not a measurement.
{"formula": "Ta2S3", "space_group": "P6_322", "property": "pair of antisites", "of": {"defect": "S and Ta on each other's sites", "ends_as": "another defect, in which an exchanged atom lies far from the site that it was given", "charge": 0}, "method": {"name": "r²SCAN supercell, relaxed in a fixed cell", "program": "dft", "known_error": "It wasn't checked against measurement; in our tests larger cells changed it by up to 0.52 eV, and may change it by more where the two atoms aren't neighbours or leave their sites."}, "notes": ["Two nearby atoms of unlike elements, from among S and Ta, were exchanged in an antiferromagnetic supercell of 60 atoms that repeats every 10.0 Å, and all atoms were relaxed in the fixed cell.", "This functional tends to spread holes that may really be localised, with a distortion and a deep level, and no starting structure was made to localise a single one.", "Only the neutral defect was calculated, though in a crystal with a gap a charged one may cost less.", "An element's sites are numbered in the order in which the structure lists them.", "The values leave out spin–orbit coupling.", "The remaining notes are on the crystal's structure and ground state.", "The magnetic orders were compared without spin–orbit coupling, which is strong on Ta, and can change which is lowest.", "r²SCAN can choose the wrong magnetic order, or give one to a crystal that really has none."], "caution": "The crystal's structure or ground state is in some doubt; see the notes after the results.", "values": {"energy_to_exchange_two_nearby_atoms_eV": 3.57}, "structure": {"cell": {"a": 5.763, "c": 12.631}, "sites": [["Ta", "2a", 0, 0, 0], ["Ta", "2c", "1/3", "2/3", 0.25], ["Ta", "4f", "1/3", "2/3", 0.5024], ["S", "12i", -0.0014, 0.3316, 0.8754]], "relaxed_in": "r²SCAN", "starting_structure": "a guess, made by putting other elements into another crystal's structure, and relaxing or resizing it with learned potentials"}, "ground_state": {"method": "r²SCAN", "program": "dft", "energy_above_hull_meV_per_atom": 0, "magnetic_order": "antiferromagnetic"}, "notes_on_the_results": {"notes": ["The cheapest pair that stays exchanged is S–Ta2 (2.49 Å), whose exchange takes 3.57 eV.", "The exchanged Ta ends 1.3 Å from the site that it was given, so the energy is that of what the swap turns into, and not of a plain pair of antisites. The distances that shorten by 0.4 Å or more, to under 3.6 Å, are 1 Ta–Ta from 4.16 to 2.83 Å, 2 S–Ta from 3.33 to 2.49 Å, 1 S–Ta from 3.19 to 2.59 Å, 1 Ta–Ta from 4.17 to 3.38 Å, 1 S–Ta from 3.71 to 2.76 Å and 3 S–S from 4.16 to 3.58 Å. In all, 1 S and 1 Ta move by 1.2 to 1.3 Å.", "The exchanged atoms' moments: Ta +0.0 μB, against −0.9 on its own site. Each is counted in a sphere whose size follows the atom's shortest bond, so part of a change can come from that. It has a net moment of 2.52 μB. This cell's electrons don't divide between the spins in whole numbers, as a lone defect's would, so its moment is unsure. The crystal's gap in r²SCAN is 0.23 eV, and the swap leaves 1.0 empty states in it, about 0.1 eV above the valence band, and 2.0 holes in the valence band or near it. Electrons or holes crowd the band of so small a cell, and an estimate of that, 0.49 eV, has been taken off the energy. Even so, the swap's energy can lie 0.5 eV from a lone one's.", "A learned potential (PET-OMat) gave DFT its first guesses, and found no other low minimum by pushing the atoms around this pair, leaving aside any in which it goes back. Also relaxed: S–Ta1 (2.48 Å), 3.76 eV higher; S–Ta3 (2.47 Å), 3.93 eV higher; S–Ta3 (4.13 Å) from a pushed guess, 5.79 eV higher; S–Ta3 (4.13 Å) from its first guess, 5.93 eV higher; S–Ta1 (4.16 Å) from its first guess, 6.02 eV higher; S–Ta1 (4.16 Å) from a pushed guess, 6.26 eV higher; S–Ta3 (4.17 Å), 6.45 eV higher. S–Ta3 (2.50 Å) doesn't count, since on relaxing one of the two atoms goes back to its own site. The relaxation kept any symmetry that the pair has, which may be all that stops its atoms from going back.", "The remaining notes are on the crystal's structure and ground state.", "Calculated moments can open a gap as narrow as this crystal's in one that is really a metal, as r²SCAN's do in TaSe₂, though a real gap may also be wider."]}, "run_times": {"this_property": ["The learned potential PET-OMat, relaxations of a supercell with an antisite pair, 2 runs (60 atoms): 45 s (3 defect positions) and 47 s (4 defect positions) on 16 vCPUs (AMD EPYC).", "r²SCAN relaxation in a fixed cell, 12 runs (60 atoms, 18 k-points, spin-polarised): from 90 s (4 steps) to 7.0 min (17 steps) on 16 vCPUs (AMD EPYC), summing to 40 min.", "r²SCAN single point, 32 runs (spin-polarised): from 19 s (20 atoms, 144 k-points) to 3.0 min (60 atoms, 48 k-points) on 16 vCPUs (AMD EPYC), summing to 44 min.", "r²SCAN single point (20 atoms, 54 k-points, spin-polarised): 26 s on 4 vCPUs (AMD EPYC).", "Together these used 23 vCPU-hours.", "Its runs, timed or not, include those on the perfect crystal."]}}